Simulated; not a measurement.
{"reaction": "GaF3 + H → GaF2 + HF", "what": "Abstraction in the gas: H takes F from Ga.", "about": "One reaction of two uncharged molecules in the gas. The first is a precursor for atomic layer or chemical vapour deposition, a fragment of one or the product of its earlier exchanges, and the other a co-reactant, etchant, by-product or radical that it may meet. Such reactions run where doses overlap, and are only analogues of those on a surface. The reaction was listed by rule, so the same pair may react faster in another way, and its molecules may never have been made. Each is taken as a monomer, though some, such as BH3 and many of Al's, dimerise. Formulas show which atoms are joined, and no multiple bonds.", "method": {"program": "PySCF 2.15.1, in Gaussian basis sets with density fitting. Elements beyond Kr have scalar-relativistic core potentials, and lighter ones no relativity.", "search": "The learned potential OrbMol-v2 searched each molecule's shapes, conformers and spins. It sought the path from random guesses with the bonds half made, and by drawing the free molecules together, and followed each saddle down on both sides. Isomers of one complex are taken to interconvert freely.", "structures": "The lowest few forms of each molecule and the lowest path's saddles were relaxed in ωB97X-D3(BJ), in def2-TZVP with def2-SVP on C and H. So were that path's intermediates, and the reactants' complex and the deepest one where the potential binds them by over 34 kJ/mol, in one whole spin. That functional also gave the harmonic vibrations (by finite differences), the dipoles, the Mayer bond orders and the Hirshfeld charges, whose free atoms are spherical, spin-restricted Hartree–Fock ones.", "energies": "Single points on those structures in def2-TZVPD, with no counterpoise correction. ωB97M-V is the main method, and each molecule has the spin that is lowest in it. Open shells are unrestricted, and so is a singlet saddle, pair's complex or molecule with a partly filled d shell, where ωB97X-D3(BJ) finds that lower. Those states were tested for stability only in that functional, from which the others start. The d⁰ molecules of Cr, Ru and Os were tested too, unless a doubt says otherwise, but are taken as open shells only where all four functionals prefer that by 8 kJ/mol or more, since exact exchange favours it. Other singlet molecules are restricted and untested. r²SCAN has no exact exchange, and usually puts barriers too low. Spin–orbit coupling is left out, but for the levels of free O, OH and halogen atoms, which are from separate first-order PBE0 runs in our DFT code.", "CCSD(T)": "On restricted Hartree–Fock orbitals with a frozen core, in def2-TZVPP, plus MP2's change on going to def2-QZVPP. It isn't extrapolated to a complete basis. Transition metals' outer s and p shells, and the d shells of Ga to Br and In to I, are correlated in these valence bases with no counterpoise correction, which overbinds their saddles and complexes (by up to 26 kJ/mol, or 39%, in a few tests in MP2).", "thermal_terms": "Ideal gases at 1 bar, of rigid rotors with unscaled harmonic vibrations, each in one conformer. The entropy of modes under about 100 cm⁻¹ is damped by Grimme's formula. All the methods share these terms.", "rates": "Transition-state theory from the free reactants over each saddle, with Eckart's tunnelling. That is in series with their meeting, as hard spheres 5 Å across, and with the products' parting, by detailed balance with such a meeting (or for a single product, with its falling apart at kT/h). They're forward rates, in the limit of high pressure, with any complex in a steady state. An error of 10 kJ/mol changes one eightfold at 300 °C. The shared entropies' error can be tenfold too, and isn't in the spread."}, "known_errors": ["Against measurements on small molecules, ωB97M-V missed three of our five marks. Its reaction enthalpies are off by 7 kJ/mol on average (8%) in 27 cases with no transition metal, which passed, and by 20 (24%) in 14 with one, which missed. Its 16 rates of abstraction are off threefold on average, which passed. Its 12 other rates are off twentyfold, and their changes between like cases by 106%, which missed. The worst are its only two of transition metals: Ti(NMe2)4 with NH3 is ten million times too slow, for no known reason, and Fe(CO)4 with H2, which changes spin, 20,000 times too fast. Its 20 activation energies are off by 7 kJ/mol (42%), which missed. In that order CCSD(T), which lacks that Ti case, is off by 6%, 16%, elevenfold, eightfold and 21%. Four more cases have no calculated rate. Nearly all the rates are of silanes and germanes, and none is of Mo, W, Ru, Rh or Ir, nor of an exchange between centres, a silylation, an addition to an oxo or a transfer of O.", "In 47 random cases with a rate, most of them small, a separate search from other random starts gave one over ten times higher in 1 (2%), by 300,000 times, and over ten times lower in 2.", "DFT refines only the potential's lowest saddle for a stage, unless that fails. "], "molecules": {"GaF3": {"spin": "singlet", "reacting_bonds": ["Ga–F 1.73 Å, order 1.06"], "charges_e": ["Ga +0.83"], "dipole_D": 0.02, "symmetry_number": 6}, "H": {"spin": "doublet", "dipole_D": 0.0, "symmetry_number": 1}, "GaF2": {"spin": "doublet", "charges_e": ["Ga +0.60"], "dipole_D": 2.49, "symmetry_number": 2}, "HF": {"spin": "singlet", "reacting_bonds": ["H–F 0.93 Å, order 0.97"], "dipole_D": 1.9, "symmetry_number": 1}}, "reaction_enthalpy_at_298_K_kJ_mol": {"ωB97M-V": -56.4, "PW6B95-D3(BJ)": -58.3, "PBE0-D3(BJ)": -57.0, "r²SCAN-D4": -53.9, "CCSD(T)": -45.4, "range": "12.9 kJ/mol, 24% of their mean size", "signs": "agree"}, "of_which_zero_point_kJ_mol": 17.0, "reaction_entropy_at_298_K_J_mol_K": 45.7, "ωB97M-V_reaction_free_energy_at_1_bar_kJ_mol": {"100 °C": -73.4, "200 °C": -77.6, "300 °C": -81.6, "400 °C": -85.4}, "paths": [{"whole_spin": "doublet", "tries": 264, "path": "The lowest found. A lower one may exist.", "stages": [{"saddle_between": "the reactants' complex and the products' complex, by descents in DFT", "imaginary_mode_cm-1": "848i", "enthalpy_over_the_free_reactants_at_298_K_kJ_mol": {"ωB97M-V": 23.6, "PW6B95-D3(BJ)": 18.9, "PBE0-D3(BJ)": 14.6, "r²SCAN-D4": -0.6, "CCSD(T)": 35.3, "range": "35.9 kJ/mol, 193% of their mean size", "signs": "too near zero to tell"}, "of_which_zero_point_kJ_mol": 9.0, "entropy_at_298_K_J_mol_K": -85.1, "parting": ["Ga–F 1.93 Å, order 0.59"], "forming": ["H–F 1.31 Å, order 0.34"], "other_bonds_between_the_two": ["Ga–H 1.78 Å, order 0.54"], "charge_on_the_first_reactants_atoms_e": -0.09, "spin_on_them": 0.7, "structure_Å": "Ga 0.00 0.00 0.00; F -1.21 -1.15 -0.96; F -0.27 1.70 -0.27; F 1.62 -0.62 0.14; H -1.38 -1.06 0.34"}], "lowest_complexes_found": [{"what": "the products' complex", "enthalpy_over_the_free_reactants_at_298_K_kJ_mol": {"ωB97M-V": -94.6, "PW6B95-D3(BJ)": -93.9, "PBE0-D3(BJ)": -93.2, "r²SCAN-D4": -98.1, "range": "4.9 kJ/mol, 5% of their mean size", "signs": "agree"}, "entropy_at_298_K_J_mol_K": -67.7, "parting": ["Ga–F 2.29 Å, order 0.23"], "forming": ["H–F 0.96 Å, order 0.86"], "charge_on_the_first_reactants_atoms_e": -0.2, "spin_on_them": 1.0}, {"what": "the reactants' complex", "enthalpy_over_the_free_reactants_at_298_K_kJ_mol": {"ωB97M-V": -3.3, "PW6B95-D3(BJ)": -9.5, "PBE0-D3(BJ)": -11.4, "r²SCAN-D4": -20.9, "range": "17.6 kJ/mol, 156% of their mean size", "signs": "agree"}, "entropy_at_298_K_J_mol_K": -77.9, "parting": ["Ga–F 1.73 Å, order 1.05"], "forming": ["H–F 2.86 Å, order 0.00"], "other_bonds_between_the_two": ["Ga–H 2.21 Å, order 0.20"], "charge_on_the_first_reactants_atoms_e": -0.15, "spin_on_them": 0.22}]}], "rates": {"°C": [100, 200, 300, 400], "log10_rate_constant_cm3_per_molecule_and_s": {"ωB97M-V": [-14.0, -13.2, -12.7, -12.3], "PW6B95-D3(BJ)": [-13.3, -12.7, -12.2, -11.9], "PBE0-D3(BJ)": [-12.7, -12.2, -11.8, -11.6], "r²SCAN-D4": [-10.7, -10.6, -10.5, -10.4], "CCSD(T)": [-15.6, -14.5, -13.7, -13.2], "range": [4.9, 3.9, 3.2, 2.8]}, "ωB97M-V_log10_chance_per_collision": [-5.3, -4.6, -4.1, -3.7], "ωB97M-V_limited_at_300_°C_by": "a saddle", "ωB97M-V_tunnelling_factor_at_the_highest_saddle": [1.6, 1.3, 1.2, 1.2]}, "run_times": ["search over shapes, conformers and spins, with the learned potential OrbMol-v2, 3 runs (2 to 4 atoms): 10 to 18 s each on 4 vCPUs (AMD EPYC, Intel Xeon).", "ωB97X-D3(BJ) relaxations and vibrations, and single points in four functionals, in PySCF, 4 runs (1 to 4 atoms): 3 to 86 s each on 4 vCPUs (AMD EPYC, Intel Xeon).", "search for a reaction's path, with the learned potential OrbMol-v2, 2 runs (5 atoms): 97 to 144 s each on 16 vCPUs (AMD EPYC).", "ωB97X-D3(BJ) saddle search and vibrations, and single points in four functionals, in PySCF (5 atoms): 545 s on 4 vCPUs (AMD EPYC).", "ωB97X-D3(BJ) relaxation of a complex, its vibrations, and single points in four functionals, in PySCF, 2 runs (5 atoms): 177 to 209 s each on 4 vCPUs (AMD EPYC).", "CCSD(T) in a triple-zeta basis, and MP2 in that and a quadruple-zeta one, in PySCF (5 atoms): 451 s on 8 vCPUs (AMD EPYC).", "CCSD(T) in a triple-zeta basis, and MP2 in that and a quadruple-zeta one, in PySCF, 4 runs (1 to 4 atoms): 2 to 250 s each on 4 vCPUs (AMD EPYC, Intel Xeon)."]}